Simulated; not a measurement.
{"material": "Pm-3n Mo₃Ga(110) on Pm-3m BaSnO₃(110)", "family": "metals on semiconductors and insulators", "design": {"substrate": "BaSnO3", "film": "Mo3Ga", "fit": 1}, "method": "One abrupt interface between two stoichiometric slabs in vacuum, at 0 K, with the film strained to the substrate. Indices are on the axes of each space group's standard setting. Each crystal was relaxed beforehand in r²SCAN+rVV10 in VASP. The learned potential PET-MAD ranked its faces and endings, and with D3 chose the arrangement, and but for magnetic metals and some other magnets set the film's thinning and inner displacements and each slab's far face, which DFT holds as they are. r²SCAN+rVV10 in our DFT code (PAW, 480 eV, dipole correction) relaxed up to 6 Å on each side of the interface, and the same atoms of each slab alone, for up to three pairs of endings. The values are those of the pair with the highest work of separation less the cost of its two cuts, which is the potential's less what the bare slabs gain in DFT. Band edges are those of the unstrained bulk crystals in HSE06, plus any spin–orbit shift from r²SCAN in VASP, lined up by the atoms' potentials in each slab's middle, and followed to the interface along any field there.", "check_against_measurements": {"summary": "The barriers were compared with published measurements on 249 pairs, whatever face was measured and with a pair's two barriers related by its measured gap, and were 0.45 eV off for electrons and 0.53 for holes (root mean square), with the largest misses on wide gaps. Their differences between two substrates under one metal beat predicting none, though for electrons only narrowly without the gaps of over 5 eV, but those between two metals on one substrate didn't: they were 0.44 eV off against 0.38, though 70% of those measured at 0.2 eV or more had the right sign. The works were compared with those of 62 pairs, mostly from liquid drops on ceramics or glass and then raised by 28% (the median by which the solid metals' calculated surface energies exceed their liquids' measured surface tensions), and were 0.76 J/m² too high on average, most of all on nitrides, SiC and diamond, and their differences were worse than predicting none (1.04 against 0.54 J/m²). The dipole is unchecked. Where two metals' barriers were calculated to differ by 0.65 eV or more, the measured difference was typically a third of that, so a ranking of metals is the calculation's, and may not hold in real contacts. The 25 electron barriers that were calculated at 0.6 eV or less, with 1.5 eV or more for holes, were 0.5 eV too low on average. About a fifth of the library was added after this comparison: most of its magnets, ordered alloys and semimetals, every crystal of over 24 atoms, and those with Pr, Nd or a noble gas. Eleven electron barriers with those metals, seven of them Cr's, were then 0.77 eV off, or 0.43 without Cr on BN, which was 2.2 eV too low. Three more were stopped unfinished.", "properties": {"electron barrier": {"bar": "missed, with an error in a change of substrate of 0.63 eV, against a bar of 0.40 and 1.31 for predicting no change", "least_change_taken_as_resolved": "0.65 eV"}, "hole barrier": {"bar": "missed, with an error in a change of substrate of 0.80 eV, against a bar of 0.40 and 1.71 for predicting no change", "least_change_taken_as_resolved": "0.8 eV"}}, "failed": {"a barrier's change between two metals on one substrate": "an error of 0.44 eV, against a bar of 0.40 and 0.38 for predicting no change", "work of separation": "an error in a change of 1.04 J/m², against a bar of 0.45 and 0.54 for predicting no change"}}, "known_limit": "Against measurements of liquid metals on crystals with a gap, this method's works of separation did worse than predicting no change. They are those of ideal, clean faces, and can be many times the measured ones, above all on diamond, SiC and nitrides.", "warnings": ["Nothing tests how far the two crystals would react in time, or whether this interface could be grown. Other faces, endings or oxygen contents can give very different values."], "caution": "Some of these results are doubtful; see the notes after them.", "substrate": {"formula": "BaSnO3", "space_group": "Pm-3m", "lattice_lengths_A": [4.123, 4.123, 4.123], "face": "(110)", "cells_in_the_ending": 1, "outer_planes_before_relaxing": "O, BaSnO at 1.5 Å, O₂ at 2.9 Å (the cut goes through a plane of O₂, and leaves it partly filled, with O)", "on_the_relaxed_bare_face": "each element's outermost atom lies at a depth of 0.0 Å for O, 1.0 Å for Ba and 1.2 Å for Sn", "hse06_gap_eV": 2.58, "r2scan_rvv10_gap_without_spin_orbit_coupling_eV": 1.63, "spin_orbit_coupling_included": true, "bare_ionisation_energy_eV": 7.58, "bare_electron_affinity_eV": 5.0}, "film": {"formula": "Mo3Ga", "space_group": "Pm-3n", "lattice_lengths_A": [4.935, 4.935, 4.935], "face": "(110)", "cells_in_the_ending": 1, "outer_planes_before_relaxing": "Mo₂, Mo₂ at 0.9 Å, Mo₂ at 1.7 Å, Ga₂ at 2.6 Å", "on_the_relaxed_bare_face": "each element's outermost atom lies at a depth of 0.0 Å for Mo and 2.5 Å for Ga", "note": "The lattice lengths are the unstrained crystal's, and the bare levels the strained film's.", "bare_work_function_eV": 3.81}, "fit": "2 cells of Mo₃Ga(110) on 3 of BaSnO₃(110), with [1-10] along [1-11], in 72.1 Å² and 169 atoms; the film is strained by +2.3% and +2.3% in the plane and −1.6% along its normal", "values": {"electron_barrier_eV": -0.52, "hole_barrier_eV": 3.1, "work_of_separation_J_per_m2": 3.13, "shortest_distance_across_A": 1.88, "interface_dipole_eV": -0.67}, "standard_errors": {"electron_barrier_eV": 0.52, "hole_barrier_eV": 0.52, "interface_dipole_eV": 0.52}, "definitions": {"electron_barrier_eV": "The substrate's conduction edge less the Fermi level.", "hole_barrier_eV": "The Fermi level less the substrate's valence edge.", "work_of_separation_J_per_m2": "The energy to part the interface into two relaxed slabs, with the film still strained.", "shortest_distance_across_A": "The shortest distance between an atom of the substrate and one of the film.", "interface_dipole_eV": "How far joining raises the film's levels against the substrate's, from where a common vacuum level puts them.", "standard_errors": "Rough allowances for tied endings, a field in a slab, charge in r²SCAN's bands or a semimetal's gap on the k-mesh. They aren't statistical, and leave out the method's own error."}, "search": ["the learned potential PET-MAD, with D3's dispersion, relaxed 32 placings of 3 pairs of endings, and has a work of separation of 3.25 J/m² for this one", "BaSnO₃ ends, before relaxing and in one cell of its face, in O, BaSnO at 1.5 Å, O₂ at 2.9 Å (the cut goes through a plane of O₂, and leaves it partly filled, with O)", "Mo₃Ga ends, before relaxing and in one cell of its face, in Mo₂, Mo₂ at 0.9 Å, Mo₂ at 1.7 Å, Ga₂ at 2.6 Å"], "other_endings": ["in the same DFT with Mo₃Ga ending in Ga, Mo₂ at 0.9 Å, Mo₂ at 1.7 Å, Mo₂ at 2.6 Å (the cut goes through a plane of Ga₂, and leaves it partly filled, with Ga), which ranks 0.74 J/m² behind: electron barrier −0.29 eV, hole barrier 2.88 eV, dipole −0.01 eV and work of separation 2.44 J/m², with a bare work function of 4.69 eV for Mo₃Ga and Mo–O nearest across (its joined cell's furthest atom, of O, moved 1.85 Å; less sure, for charge in r²SCAN's own bands, a negative barrier, a rearranged joined cell and the start of a reaction or of mixing)", "in the same DFT with Mo₃Ga ending in Ga₂, Mo₂ at 0.9 Å, Mo₂ at 1.7 Å, Mo₂ at 2.6 Å, which ranks 1.31 J/m² behind: electron barrier −0.41 eV, hole barrier 2.99 eV, dipole +0.08 eV and work of separation 1.86 J/m², with a bare work function of 4.67 eV for Mo₃Ga and Ga–O nearest across (its joined cell's furthest atom, of O, moved 2.30 Å; less sure, for charge in r²SCAN's own bands, a negative barrier, a rearranged joined cell and the start of a reaction or of mixing)"], "bonding": "shortest distance across 1.88 Å (Mo–O, the film's atom first); contacts within 1.17 times their covalent radii and 0.7 Å of both atoms' shortest: Mo–O 12.5 per nm² at 1.88–2.19 Å", "structure": {"cell_A": [[4.123, 5.831, 0.0], [-8.247, 5.831, 0.0], [0.0, 0.0, 48.0]], "symbols": "O Ba Sn O O O Ba Sn O O O Ba Sn O O O Ba Sn O O O Ba Sn O O O Ba Sn O O O Ba Sn O O O Ba Sn O O O Ba Sn O O O Ba Sn O O O Ba Sn O O O Ba Sn O O O Ba Sn O O O Ba Sn O O O Ba Sn O O O Ba Sn O O O Ba Sn O O O Ba Sn O O O Ba Sn O O O Ba Sn O O O Ba Sn O O Ga Ga Mo Mo Mo Mo Mo Mo Ga Ga Mo Mo Mo Mo Mo Mo Ga Ga Mo Mo Mo Mo Mo Mo Ga Ga Mo Mo Mo Mo Mo Mo Ga Ga Mo Mo Mo Mo Mo Mo Ga Ga Mo Mo Mo Mo Mo Mo Ga Ga Mo Mo Mo Mo Mo Mo Ga Ga Mo Mo Mo Mo Mo Mo", "substrate_atoms": 105, "positions_from_the_learned_potential_A": [[-6.18, 4.47, 6.98], [-4.12, 5.68, 7.99], [-2.06, 8.81, 8.23], [-4.12, 8.45, 8.13], [-2.06, 7.14, 9.43], [-2.07, 10.06, 9.8], [-4.13, 8.72, 11.11], [-2.06, 5.83, 11.06], [-4.12, 5.85, 11.06], [-2.06, 10.2, 12.53], [-2.06, 7.29, 12.53], [-4.12, 5.83, 13.99], [-2.06, 8.75, 13.99], [-4.12, 8.75, 13.99], [-2.06, 7.29, 15.45], [-2.06, 10.2, 15.45], [-4.12, 8.75, 16.91], [-2.06, 5.83, 16.91], [-4.12, 5.83, 16.91], [-2.06, 10.2, 18.36], [-2.06, 7.29, 18.36], [-4.12, 5.83, 19.82], [-2.06, 8.75, 19.82], [-4.12, 8.75, 19.82], [-2.06, 7.29, 21.28], [-2.06, 10.2, 21.28], [-4.09, 8.73, 22.67], [-2.06, 5.85, 22.72], [-4.13, 5.82, 22.83], [-6.21, 4.44, 24.27], [-2.05, 7.36, 24.14], [-4.19, 5.76, 25.58], [-2.07, 8.73, 25.74], [-4.11, 8.73, 25.41], [-6.66, 5.59, 27.71], [2.06, 4.47, 6.98], [-4.12, 11.52, 7.99], [2.06, 2.97, 8.23], [0.0, 2.62, 8.13], [-6.18, 7.14, 9.43], [2.06, 4.23, 9.8], [-0.0, 2.89, 11.11], [-6.19, 5.83, 11.06], [-0.0, 0.02, 11.06], [2.06, 4.37, 12.53], [-6.18, 7.29, 12.53], [0.0, 0.0, 13.99], [-6.18, 8.75, 13.99], [-0.0, 2.92, 13.99], [-6.18, 7.29, 15.45], [2.06, 4.37, 15.45], [-0.0, 2.92, 16.91], [-6.18, 5.83, 16.91], [0.0, 0.0, 16.91], [2.06, 4.37, 18.36], [-6.18, 7.29, 18.36], [0.0, 0.0, 19.82], [2.06, 2.92, 19.82], [-0.0, 2.92, 19.82], [-6.18, 7.29, 21.28], [2.06, 4.37, 21.28], [-0.01, 2.93, 22.63], [-6.2, 5.82, 22.72], [-4.14, 11.6, 22.75], [1.92, 4.37, 24.36], [-6.35, 7.26, 24.24], [-4.13, 11.55, 25.54], [-6.08, 8.66, 25.72], [0.07, 4.17, 27.03], [2.67, 5.94, 27.81], [-2.06, 4.47, 6.98], [0.0, 5.68, 7.99], [-2.06, 2.97, 8.23], [0.0, 8.45, 8.13], [2.06, 7.14, 9.43], [-2.07, 4.23, 9.8], [-0.0, 8.72, 11.11], [2.06, 5.83, 11.06], [-0.0, 5.85, 11.06], [-2.06, 4.37, 12.53], [2.06, 7.29, 12.53], [-0.0, 5.83, 13.99], [-2.06, 2.92, 13.99], [0.0, 8.75, 13.99], [-2.06, 1.46, 15.45], [-2.06, 4.37, 15.45], [-0.0, 8.75, 16.91], [2.06, 5.83, 16.91], [-0.0, 5.83, 16.91], [-2.06, 4.37, 18.36], [-2.06, 1.46, 18.36], [-0.0, 5.83, 19.82], [-2.06, 2.92, 19.82], [-0.0, 8.75, 19.82], [-2.06, 1.46, 21.28], [-2.06, 4.37, 21.28], [-0.03, 8.77, 22.66], [2.07, 5.83, 22.71], [0.03, 5.86, 22.74], [-1.92, 4.44, 24.27], [-1.88, 1.45, 24.28], [0.03, 6.06, 25.42], [-2.13, 2.97, 25.71], [-4.11, 2.97, 25.41], [-2.1, 6.65, 26.76], [-4.04, 4.95, 41.02], [-4.0, 9.39, 41.02], [-6.54, 5.79, 40.25], [-1.5, 8.56, 40.25], [-4.02, 7.17, 39.37], [-6.08, 8.63, 39.37], [-3.46, 10.16, 38.57], [-4.59, 4.19, 38.57], [-1.96, 7.9, 37.7], [-6.08, 6.45, 37.7], [-4.55, 8.62, 36.87], [-3.5, 5.73, 36.87], [-1.96, 10.09, 36.01], [-4.02, 11.55, 36.01], [-5.57, 7.18, 35.14], [-2.48, 7.17, 35.14], [-4.03, 4.99, 34.29], [-4.02, 9.36, 34.29], [-6.61, 5.7, 33.43], [-1.43, 8.66, 33.46], [-4.03, 7.17, 32.58], [-6.08, 8.62, 32.58], [-3.51, 10.11, 31.68], [-4.53, 4.28, 31.69], [-1.98, 7.93, 30.98], [-6.03, 6.42, 30.86], [-4.51, 8.57, 29.89], [-3.41, 5.77, 29.96], [-1.97, 10.05, 29.12], [-4.02, 11.5, 29.27], [-6.11, 7.5, 28.38], [-2.18, 7.33, 28.47], [0.08, 2.04, 41.02], [0.13, 6.47, 41.02], [-2.42, 2.88, 40.25], [2.63, 5.64, 40.25], [0.1, 4.26, 39.37], [-1.96, 5.71, 39.37], [0.67, 7.24, 38.57], [-0.46, 1.27, 38.57], [2.16, 4.98, 37.7], [-1.96, 3.54, 37.7], [-0.42, 5.71, 36.87], [0.62, 2.81, 36.87], [2.16, 7.17, 36.01], [0.1, 8.63, 36.01], [-1.44, 4.26, 35.14], [1.64, 4.25, 35.14], [0.1, 2.07, 34.29], [0.1, 6.44, 34.29], [-2.5, 2.78, 33.47], [2.68, 5.72, 33.45], [0.11, 4.27, 32.62], [-1.96, 5.73, 32.6], [0.61, 7.18, 31.72], [-0.42, 1.3, 31.73], [2.13, 4.97, 30.89], [-1.94, 3.58, 30.98], [-0.5, 5.72, 29.97], [0.6, 2.8, 30.02], [-1.93, 1.45, 29.3], [-4.01, 2.84, 29.38], [-1.37, 3.88, 28.41], [1.46, 4.38, 28.35]], "relaxed_positions_A": [[-6.18, 4.47, 6.98], [-4.12, 5.68, 7.99], [-2.06, 8.81, 8.23], [-4.12, 8.45, 8.13], [-2.06, 7.14, 9.43], [-2.07, 10.06, 9.8], [-4.13, 8.72, 11.11], [-2.06, 5.83, 11.06], [-4.12, 5.85, 11.06], [-2.06, 10.2, 12.53], [-2.06, 7.29, 12.53], [-4.12, 5.83, 13.99], [-2.06, 8.75, 13.99], [-4.12, 8.75, 13.99], [-2.06, 7.29, 15.45], [-2.06, 10.2, 15.45], [-4.12, 8.75, 16.91], [-2.06, 5.83, 16.91], [-4.12, 5.83, 16.91], [-2.06, 10.2, 18.36], [-2.06, 7.29, 18.36], [-4.12, 5.83, 19.82], [-2.06, 8.75, 19.82], [-4.12, 8.75, 19.82], [-2.06, 7.29, 21.28], [-2.06, 10.2, 21.28], [-4.08, 8.73, 22.73], [-2.06, 5.86, 22.75], [-4.13, 5.83, 22.79], [-6.2, 4.44, 24.24], [-2.03, 7.38, 24.11], [-4.21, 5.74, 25.64], [-2.07, 8.73, 25.8], [-4.11, 8.73, 25.38], [-6.69, 5.63, 27.74], [2.06, 4.47, 6.98], [-4.12, 11.52, 7.99], [2.06, 2.97, 8.23], [0.0, 2.62, 8.13], [-6.18, 7.14, 9.43], [2.06, 4.23, 9.8], [-0.0, 2.89, 11.11], [-6.19, 5.83, 11.06], [-0.0, 0.02, 11.06], [2.06, 4.37, 12.53], [-6.18, 7.29, 12.53], [0.0, 0.0, 13.99], [-6.18, 8.75, 13.99], [0.0, 2.92, 13.99], [-6.18, 7.29, 15.45], [2.06, 4.37, 15.45], [0.0, 2.92, 16.91], [-6.18, 5.83, 16.91], [0.0, 0.0, 16.91], [2.06, 4.37, 18.36], [-6.18, 7.29, 18.36], [0.0, 0.0, 19.82], [2.06, 2.92, 19.82], [0.0, 2.92, 19.82], [-6.18, 7.29, 21.28], [2.06, 4.37, 21.28], [-0.0, 2.93, 22.68], [-6.2, 5.83, 22.73], [-4.15, 11.6, 22.71], [1.93, 4.37, 24.35], [-6.36, 7.28, 24.21], [-4.1, 11.55, 25.57], [-6.08, 8.65, 25.74], [0.2, 4.1, 26.99], [2.66, 5.91, 27.75], [-2.06, 4.47, 6.98], [0.0, 5.68, 7.99], [-2.06, 2.97, 8.23], [0.0, 8.45, 8.13], [2.06, 7.14, 9.43], [-2.07, 4.23, 9.8], [-0.0, 8.72, 11.11], [2.06, 5.83, 11.06], [-0.0, 5.85, 11.06], [-2.06, 4.37, 12.53], [2.06, 7.29, 12.53], [0.0, 5.83, 13.99], [-2.06, 2.92, 13.99], [0.0, 8.75, 13.99], [-2.06, 1.46, 15.45], [-2.06, 4.37, 15.45], [0.0, 8.75, 16.91], [2.06, 5.83, 16.91], [0.0, 5.83, 16.91], [-2.06, 4.37, 18.36], [-2.06, 1.46, 18.36], [0.0, 5.83, 19.82], [-2.06, 2.92, 19.82], [0.0, 8.75, 19.82], [-2.06, 1.46, 21.28], [-2.06, 4.37, 21.28], [-0.04, 8.77, 22.71], [2.07, 5.82, 22.74], [0.03, 5.86, 22.71], [-1.94, 4.43, 24.26], [-1.89, 1.45, 24.26], [0.02, 6.05, 25.47], [-2.12, 2.97, 25.72], [-4.11, 2.94, 25.41], [-2.14, 6.72, 26.7], [-4.06, 4.93, 41.07], [-4.01, 9.36, 41.07], [-6.56, 5.77, 40.3], [-1.51, 8.54, 40.3], [-4.04, 7.15, 39.43], [-6.1, 8.61, 39.43], [-3.48, 10.14, 38.62], [-4.61, 4.17, 38.62], [-1.98, 7.87, 37.76], [-6.1, 6.43, 37.75], [-4.57, 8.6, 36.93], [-3.52, 5.7, 36.92], [-1.98, 10.07, 36.06], [-4.04, 11.52, 36.06], [-5.59, 7.16, 35.2], [-2.5, 7.15, 35.19], [-4.05, 4.96, 34.34], [-4.04, 9.34, 34.34], [-6.63, 5.68, 33.49], [-1.44, 8.64, 33.51], [-4.06, 7.15, 32.63], [-6.1, 8.61, 32.64], [-3.51, 10.08, 31.75], [-4.56, 4.24, 31.73], [-2.0, 7.9, 31.02], [-6.05, 6.4, 30.91], [-4.52, 8.63, 29.92], [-3.44, 5.74, 29.98], [-2.0, 10.03, 29.14], [-4.08, 11.47, 29.31], [-6.11, 7.46, 28.42], [-2.22, 7.31, 28.48], [0.07, 2.01, 41.07], [0.11, 6.45, 41.07], [-2.44, 2.85, 40.3], [2.61, 5.62, 40.3], [0.08, 4.23, 39.43], [-1.98, 5.69, 39.43], [0.65, 7.22, 38.62], [-0.48, 1.25, 38.62], [2.14, 4.96, 37.76], [-1.98, 3.51, 37.75], [-0.44, 5.68, 36.93], [0.6, 2.79, 36.92], [2.14, 7.15, 36.06], [0.08, 8.61, 36.06], [-1.46, 4.24, 35.2], [1.62, 4.23, 35.19], [0.08, 2.05, 34.34], [0.08, 6.42, 34.34], [-2.51, 2.76, 33.51], [2.66, 5.7, 33.52], [0.09, 4.24, 32.66], [-1.98, 5.69, 32.64], [0.6, 7.19, 31.77], [-0.45, 1.27, 31.78], [2.1, 4.95, 30.96], [-1.97, 3.55, 30.98], [-0.52, 5.72, 29.98], [0.58, 2.76, 30.1], [-1.99, 1.37, 29.32], [-4.01, 2.81, 29.36], [-1.19, 3.86, 28.42], [1.58, 4.34, 28.42]], "largest_force_eV_per_A": 0.06}, "notes_on_the_results": {"warnings": ["BaSnO₃'s bare levels, and so the dipole, are those of its partly filled plane, and may be far from a real surface's. So may the line-up, where the crystals hardly bond.", "The Fermi level has reached r²SCAN's own conduction band, whose carriers hold it back, so the barriers are less sure. The edges are read just behind the relaxed atoms.", "A negative barrier's size isn't reliable, since the edges were corrected after the charge had settled, and the k-mesh misses the band's extremum. It means that there is little or no barrier, and that the other is about the gap.", "The joined cell has rearranged, moving an atom of O in BaSnO₃ by 2.4 Å, and another search could end elsewhere.", "The crystals have begun to react or mix, and the values include that. These atoms have lost at least half of their shortest bonds to their own crystal, and are bonded to the other: 3 O of BaSnO₃ (from Sn to Mo)."]}, "run_times": ["structure search with the learned potential PET-MAD and D3 (169 atoms): 422 s on 16 vCPUs (AMD EPYC).", "r²SCAN+rVV10 potentials and edges of a bulk crystal in our DFT code (5 atoms): 8 s on 16 vCPUs (AMD EPYC).", "HSE06 band edges of a bulk crystal in our DFT code (5 atoms): 6 s on 16 vCPUs (AMD EPYC).", "r²SCAN+rVV10 relaxation of a slab in our DFT code, 7 runs (64 to 169 atoms): 76 to 1,029 s each on 16 vCPUs (AMD EPYC, Intel Xeon).", "r²SCAN+rVV10 single point of a slab in our DFT code, 3 runs (169 atoms): 273 to 348 s each on 60 vCPUs (AMD EPYC, Intel Xeon).", "r²SCAN+rVV10 single point of a slab in our DFT code, 4 runs (64 to 105 atoms): 69 to 151 s each on 16 vCPUs (AMD EPYC, Intel Xeon)."]}